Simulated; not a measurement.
{"formula": "HfPd4Pt3", "space_group": "Immm", "property": "plasma frequency and Fermi velocity", "method": {"name": "r²SCAN", "program": "The DFT code and BoltzTraP2 26.3.1", "known_error": "In our tests on 28 metals, its plasma frequencies missed the measured ones by 13% in the median and were mostly too high, most of all in the magnets Fe and FeSn, at 1.7 and 2.6 times the measured."}, "notes": ["BoltzTraP2 interpolated the bands from 6084 irreducible k-points. The sums over the Fermi surface are at 300 K, without spin–orbit coupling. The plasma frequency is Drude's, unscreened. All electrons are taken to have one mean free path λ, which isn't calculated. Correlations that make electrons heavier are left out."], "structure": {"cell": {"a": 3.938, "b": 4.015, "c": 15.731}, "sites": [["Hf", "2a", 0, 0, 0], ["Pd", "4i", 0, 0, 0.2528], ["Pd", "4j", 0.5, 0, 0.125], ["Pt", "2c", 0.5, 0.5, 0], ["Pt", "4j", 0.5, 0, 0.3767]], "relaxed_in": "r²SCAN", "starting_structure": "a guess, made by putting other elements into another crystal's structure, and relaxing or resizing it with learned potentials"}, "values": {"plasma_frequency_eV": 4.06, "rms_fermi_velocity_1e5_m_per_s": 3.8, "resistivity_times_mean_free_path_1e-16_ohm_m2": 13.4, "lowest_plasma_frequency_eV": 3.2, "highest_plasma_frequency_eV": 4.52, "resistivity_times_mean_free_path_along_best_axis_1e-16_ohm_m2": 10.3, "resistivity_times_mean_free_path_along_worst_axis_1e-16_ohm_m2": 20.7}, "ground_state": {"method": "r²SCAN", "program": "dft", "energy_above_hull_meV_per_atom": 0, "magnetic_order": "none"}, "notes_on_the_results": {"notes": ["The plasma frequency is 4.52 eV along a, 4.35 along b and 3.20 along c, with a root mean square of 4.06. On their own k-mesh, these sums have 0.68 states per eV and atom at the Fermi level.", "The resistivity times λ is 10.3 × 10⁻¹⁶ Ω m² along a, 12.7 along b and 20.7 along c, with a harmonic mean of 13.4."]}, "run_times": {"this_property": ["r²SCAN single point with band energies (8 atoms, 392 k-points, bands at 110 k-points): 21 s on 4 vCPUs (AMD EPYC).", "r²SCAN single point with band energies, 14 runs (8 atoms, 392 k-points): from 13 s (bands at 278 k-points) to 30 s (bands at 986 k-points) on 16 vCPUs (AMD EPYC), summing to 4.7 min.", "BoltzTraP2, band interpolation and Boltzmann transport, 4 runs (8 atoms, 9 bands): from 10 s (110 irreducible k-points) to 45 s (1,972 irreducible k-points) on 4 vCPUs (AMD EPYC), summing to 81 s.", "BoltzTraP2, band interpolation and Boltzmann transport (8 atoms, 9 bands, 6,084 irreducible k-points): 2.9 min on 32 vCPUs (AMD EPYC).", "Together these used 2.9 vCPU-hours."]}}